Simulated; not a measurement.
{"film": "amorphous In–Ga oxide (In:Ga = 1:2)", "defect": "an added N₂ molecule", "series": "N₂ molecules in amorphous In–Ga oxide (In:Ga = 1:2), from site to site", "method": "Plane-wave PAW DFT in our DFT code, at the one k-point (¼, ¼, ¼) and at the film's own fixed lattice. r²SCAN found the structures, with the middle of a smooth cutoff at 330 eV in the searches and then at 540 eV. HSE06, DD-PBE0 and HISS are single points at those structures, at 510 eV. DD-PBE0 has 1/ε∞ = 0.284 of exact exchange, by the film's calculated ε∞, and HISS is a double range-separated hybrid. An even number of electrons was relaxed without spin, and then tested for a lower magnetic state in r²SCAN, but not in the hybrids. \"HSE06, relaxed\" is no single point, but has each structure converged again in HSE06. At each charge DFT relaxed starting structures about the site. Where a first round of those gave a form of the wanted sort, with an even number of electrons, a learned potential proposed more. The lowest form of that sort was taken, which needn't be the lowest in the cell. Where hops were searched, it then settled, step by step, into any lower minimum that it reaches with its charge kept, either over less than 0.2 eV or, if that minimum is no hop away, by a way no higher than its lowest hop. The film wasn't annealed about it. Only whole, neutral N₂ was searched. The first starts lay within about 3.5 Å of the chosen O, and were followed wherever they relaxed to. No dispersion correction was added, which would lower a molecule's energy in the film. Its turning and rattling are treated as harmonic vibrations, which is crude in a wide void. A hop moves the defect by over 1.5 Å, or changes which anions are bonded to each other. It keeps its charge all the way, and in r²SCAN has a barrier back of at least 0.15 eV. Ways on which the charge leaves for a band weren't aimed at, and don't count. A hop may only cross the void that it's in, and leaving that can take several times as much, so the lowest doesn't show how mobile it is. It starts beside its cell's widest void, so the barriers to leaving that are probably higher than those between narrower places. A hop's barrier is r²SCAN's highest saddle over the start, with no zero-point energy or correction for images. Where it has several, those within 0.1 eV of that one were tested too, and some lower ones, as where its prefactor is large. Its rate adds the waiting time over any of them that lengthens the wait by a quarter or more in some method. An untested one may still be the slowest. A rate is along that one way, and counts no time in any minimum but the start. A hop's end may fall further. A single hop may be undone, so these aren't the activation energies of diffusion. Climbing-image nudged elastic bands (NEBs) ran towards the likeliest neighbouring minima. A saddle was sought at each hump, and any that converged was relaxed down both sides, until saddles, or NEBs with no hump, joined the two ends, or a few rounds had run. The lowest hops found are given, with each sort of end in turn. Rates are from harmonic transition-state theory with quantum modes and no thermal expansion, times Skodje and Truhlar's tunnelling factor for a parabolic barrier. A prefactor is one saddle's rate divided by exp(−barrier/kT), so it includes the zero-point energy, which the barrier leaves out. Every method's rate has r²SCAN's prefactor, in which any other mode within 15 cm⁻¹ of zero counts as 15. The modes are the whole cell's, at the lower cutoff. Structures and charges are r²SCAN's. A way that was still unjoined after a few rounds of NEBs was dropped, unless those put it under every joined hop, in which case more were run. In, Ga and Zn count as bonded to O, F or N within 2.65, 2.35 and 2.5 Å, and to Cl within 0.35 more. Two anions are bonded within 2.1 Å, or 2.3 with Cl. A metal's count of O leaves out an added O₂. Its bond to O is broken or made if it passes that length by 0.15 Å on both sides.", "film's_making": "The film is modelled by 8 cubic, periodic and stoichiometric cells of 180 atoms, with no surface and no hydrogen of their own. A learned potential cooled each from a melt, at 10 K/ps from 1,900 to 700 K, at no pressure. r²SCAN relaxed the cells to zero pressure, though a cube keeps a shear stress of about 1 GPa, and aged them: it put a vacancy (neutral, and +2) or a proton at each O, or a hydride beside each metal atom, relaxed, undid that and relaxed again, and kept any form that was over 0.04 eV lower with no O–O or metal–metal bond. A wider search can still find lower ones. A sputtered or ALD film isn't made so, and its structure may differ.", "known_errors": "At 14 sites of seven such defects in two compositions, r²SCAN's search was repeated with about twice the starts and paths. Two, of F and Cl in an O's place, found lower starts and hadn't ended. Of the others' 14 lowest barriers, eight stayed within 0.05 eV, and six fell, by 3 to 23%, so a lower hop is often missed. Converged again in cells four times as large, in r²SCAN at the lower cutoff, 13 barriers moved by 0.06 eV (root mean square; 4% of their mean), and one of them by about 20%. Another, which moves 26 atoms, didn't converge there. At the same structures, 94 r²SCAN barriers, none of them O₂'s, differed in VASP by 0.05 eV (root mean square; 4% of their mean), and the oxide ion's by 9%. Against the RPA at the same structures, 131 barriers of F, Cl, N₂ and the oxide ion differed by 8% in r²SCAN, 4% in HSE06, 5% in DD-PBE0 and 14% in HISS (root mean squares, over their mean of 1.3 eV). These defects' prefactors weren't tested, and nor was the harmonic approximation.", "lab_check": "We know of no measured barrier or rate that is surely this defect's, so these values are unchecked.", "cell": {"atoms": "In24 Ga48 O108", "side_Å": 13.1, "film's_density_g/cm³": 5.82}, "site": "cell 2, site 134, an O that was chosen beside its cell's widest void", "charges": [{"charge": "0", "start": {"it_is": "an N₂ molecule", "bonds": ["N–N at 1.094 Å"], "its_anions": [{"atom": "N", "its_metals_(and_how_many_O_each_has)": "In at 2.56 Å (5 O)", "Bader_charge_e": -0.08}, {"atom": "N", "its_metals_(and_how_many_O_each_has)": "none", "Bader_charge_e": 0.01}]}, "search": "12 relaxations at neighbouring places, 10 NEBs and 9 saddles, some of which may be the same", "hops": [{"hop": "N₂ moves to another place", "its_move_Å": 5.35, "saddles_on_the_way": 1, "film's_change": {"furthest_move": "N by 5.78 Å", "move_over_0.5_Å": "2 N"}, "saddle": {"its_unstable_mode_moves_most": "N", "bonds": ["N–N at 1.101 Å"], "its_anions": [{"atom": "N", "its_metals_(and_how_many_O_each_has)": "none", "Bader_charge_e": -0.02}, {"atom": "N", "its_metals_(and_how_many_O_each_has)": "In at 2.37 Å (5 O)", "Bader_charge_e": -0.11}], "atoms_within_3.5_Å_of_the_moving_N_xyz": "N 0.00 0.00 0.00; N -0.94 0.22 -0.53; O 1.03 2.03 -0.26; O -0.03 -2.48 0.14; O -1.75 -0.74 1.88; O 0.18 0.23 -2.74; In -2.17 -1.69 0.11; O 1.78 -1.08 1.83; Ga 0.52 1.93 -1.98; In 0.00 -0.48 2.80; Ga -0.47 2.77 0.64; In 2.43 1.18 1.26; O 0.83 1.51 2.52; O -1.51 2.82 -0.89; O -1.75 2.22 1.85; Ga -1.12 -1.06 -3.02; Ga 0.94 -3.02 -1.30", "imaginary_wavenumber_cm⁻¹": 111}, "end": {"it_is": "an N₂ molecule", "bonds": ["N–N at 1.096 Å"], "its_anions": [{"atom": "N", "its_metals_(and_how_many_O_each_has)": "none", "Bader_charge_e": -0.02}, {"atom": "N", "its_metals_(and_how_many_O_each_has)": "none", "Bader_charge_e": -0.1}]}, "end_over_the_start_eV": {"r²SCAN": 0.46, "HSE06": 0.46, "DD-PBE0": 0.46, "HISS": 0.49, "HSE06, relaxed": 0.46}, "barrier_eV": {"r²SCAN": 2.75, "HSE06": 2.7, "DD-PBE0": 2.71, "HISS": 2.8, "HSE06, relaxed": 2.68}, "barrier's_range_across_methods": {"eV": 0.13, "percent_of_their_mean": 5}, "zero-point_change_eV": 0.03, "rates": {"100 °C": {"prefactor_THz": 5.1, "log10_of_the_rate_per_second": {"r²SCAN": -24.5, "HSE06": -23.8, "DD-PBE0": -23.9, "HISS": -25.1, "HSE06, relaxed": -23.4}, "range_in_decades": 1.7}, "250 °C": {"prefactor_THz": 6.1, "log10_of_the_rate_per_second": {"r²SCAN": -13.7, "HSE06": -13.3, "DD-PBE0": -13.3, "HISS": -14.2, "HSE06, relaxed": -13.0}, "range_in_decades": 1.2}, "400 °C": {"prefactor_THz": 6.5, "log10_of_the_rate_per_second": {"r²SCAN": -7.8, "HSE06": -7.4, "DD-PBE0": -7.5, "HISS": -8.2, "HSE06, relaxed": -7.2}, "range_in_decades": 0.9}}}]}], "note_on_the_runs": "A run of rough relaxations has up to four, with the time of all and the steps of the longest.", "run_times": ["rough r²SCAN relaxations of a search, in our DFT code, 3 runs (182 atoms): 1,051 to 1,561 s each on 4 vCPUs (AMD EPYC 9755).", "rough r²SCAN bands, with their saddles and descents, in our DFT code, 10 runs (182 atoms): 953 to 6,447 s each on 4 vCPUs (AMD EPYC, Intel Xeon).", "r²SCAN saddle search and single point, in our DFT code (182 atoms): 438 s on 8 vCPUs (AMD EPYC 9755).", "single points in HSE06, DD-PBE0, HISS, with the search for lower states, in our DFT code, 2 runs (182 atoms): 40 to 53 s each on one H100.", "HSE06 saddle search and single point, in our DFT code (182 atoms): 43 s on one H100.", "r²SCAN relaxation and single point, in our DFT code (182 atoms): 340 s on 8 vCPUs (AMD EPYC 9755).", "HSE06 relaxation and single point, in our DFT code (182 atoms): 23 s on one H100.", "the whole cell's rough r²SCAN force constants, by finite differences, in our DFT code, 2 runs (182 atoms): 244 to 251 s each on one H100."]}